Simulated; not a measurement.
{"subject": "Diffusion of Mg in place of Al, with one Al vacancy, along the Σ5 (310)[001] symmetric tilt boundary of CuAl2 (θ phase)", "series": ["Vacancies, alone or with a guest, diffusing along the Σ5 (310)[001] symmetric tilt boundary of CuAl2 (θ phase), in which the moving element changes", "Diffusion of Mg in place of Al, with one Al vacancy, along grain boundaries of CuAl2 (θ phase), in which the boundary changes"], "method": "Plane-wave PAW r²SCAN, at a cutoff of 450 eV, with no spin–orbit coupling, zero-point energy, tunnelling or entropy. The periodic cell has 168 sites and one defect, 9.6 Å from its images. Its size is fixed, as are the atoms at its second boundary, 13.4 Å away. The perfect crystal's cell has 96 sites, and meshes that are about as dense. A learned potential proposed the defect's forms and the hops between them, some of several atoms at once, within about 4.5 Å of the boundary. An optimiser of ours then relaxed on r²SCAN's forces the forms that might be lowest, and the forms and saddles of the lowest routes, aiming at 0.03 eV/Å, on 4 k-points and with a Gaussian smearing of 0.25 eV. Those runs had no spin. It passed by those of the host's hops that the potential, corrected by the case's DFT results, put about 0.3 eV or more under their route's top. Hops in which atoms pass from site to site in a ring round the cell, or that take an antisite about half its width from the rest of the defect, were left out. Each relaxed hop was traced from end to end, in steps that move no atom by more than about 1 Å, so a short one may have no points but its ends and its top. No frequencies were calculated. Each energy is a single point on 23 k-points, with a search for lower electronic states, extrapolated from a smearing of 0.15 eV. There the program solves a few k-points and interpolates to the rest, and the search's trials take a coarser mesh. The other methods are such single points on r²SCAN's deciding structures, on 23 k-points, scaled to their own volume of CuAl2: PBEsol (360 eV, lengths × 1.0011) and RPBE (360 eV, lengths × 1.0199). Lengths, charges and moments are r²SCAN's. A route is a chain of hops that carries Mg on without end, at least partly along the named direction, and its migration barrier is its highest point over that defect's lowest form. A guest and its vacancy or extra atom travel together, within about half the cell's width, so routes on which they part are left out. Of the host's atoms only Al was sent from site to site, so forms and routes with antisites weren't sought, though any that turned up count. They could raise or lower the barrier. Each migration barrier counts from the lowest state in its own cell, so where the boundary binds the mover it can have a higher one than the crystal and still carry more.", "known_errors": "In random cases without a gap, a second search, twice as hard and on another potential, changed the easiest direction's value by 0.03 eV on average (2% of the mean value), and by over 0.1 eV in 4 of 32, and the other direction's by 0.02 eV on average (1% of the mean value), and by over 0.1 eV in 3 of 32. In tests, mostly of metals' grain boundaries, a new search in a cell of about twice the area changed the easiest direction's value by 0.15 eV on average (8% of the mean value), and by over 0.1 eV in 7 of 12, and the other direction's by 0.13 eV on average (6% of the mean value), and by over 0.1 eV in 3 of 11. One ordered boundary or interface at 0 K isn't a real one, which is more disordered and has many routes. ", "lab_check": "Too few measurements could be compared to pass or fail our migration barriers in conducting compounds. The mean error of r²SCAN was 1.56 eV for 3 loosely measured activation energies of guests in films of TiN (205% of their size, with all of ours too high). Such measurements disagree widely, and a film may have open gaps between its grains.", "clean_boundary": {"method": "r²SCAN", "crystal": "θ phase", "sigma": 5, "disorientation_deg": 36.87, "energy_J_m2": 0.273, "excess_volume_A": 0.07, "work_of_separation_J_m2": 2.49, "roomiest_hole_radius_A": 1.96, "roomiest_hole_radius_in_the_bulk_A": 1.85, "repeat_in_coincidence_cells": 1, "found_by": "A search of 829 trials on interatomic potentials, ranked by the learned PET-MAD, varied the grains' slide, the boundary's number of atoms and its repeat, at the crystal's composition. r²SCAN relaxed the lowest candidates, and this is the lowest of those that ended soundly, or the simplest that ties with it."}, "in_the_perfect_crystal": [{"defect": "Mg in place of Al, with one Al vacancy", "searched": {"PET-MAD": {"starts": 122, "forms": 24, "paths": 54}, "r²SCAN": {"forms": 4, "paths": 3, "further_tops_looked_at": 3}}, "forms": [{"form": "A", "Mg": {"neighbours_A": {"Cu": [2.76, 2.76, 2.76, 2.76], "Al": [2.94, 2.94, 2.94, 2.94, 3.05, 3.05, 3.14, 3.14]}, "next_atom_beyond_those_A": 3.65, "Voronoi_volume_A3": 19.5, "from_the_nearest_Al_site_A": 0.53, "Bader_charge_e": 1.59}, "emptiest_Al_site_before_it_was_emptied": {"neighbours_A": {"Cu": [2.56, 2.56, 2.56, 2.56], "Al": [2.7, 2.85, 2.85, 3.07, 3.07, 3.07, 3.07, 3.19, 3.19, 3.19, 3.19]}, "next_atom_beyond_those_A": 4.24, "Voronoi_volume_A3": 15.6}, "nearest_atom_to_that_site_now_A": 2.17, "Mg_to_that_A": 2.17, "over_the_lowest_form_eV": {"r²SCAN": 0.0}}, {"form": "B", "Mg": {"neighbours_A": {"Cu": [2.6, 2.6, 2.66, 2.66], "Al": [2.93, 2.95, 2.98, 2.98, 3.11, 3.11, 3.21, 3.21, 3.24, 3.24]}, "next_atom_beyond_those_A": 4.13, "Voronoi_volume_A3": 17.9, "from_the_nearest_Al_site_A": 0.17, "Bader_charge_e": 1.57}, "emptiest_Al_site_before_it_was_emptied": {"neighbours_A": {"Cu": [2.56, 2.56, 2.56, 2.56], "Al": [2.7, 2.85, 2.85, 3.07, 3.07, 3.07, 3.07, 3.19, 3.19, 3.19, 3.19]}, "next_atom_beyond_those_A": 4.24, "Voronoi_volume_A3": 15.6}, "nearest_atom_to_that_site_now_A": 2.6, "Mg_to_that_A": 2.68, "over_the_lowest_form_eV": {"r²SCAN": 0.39}}, {"form": "C", "Mg": {"neighbours_A": {"Cu": [2.62, 2.63, 2.63, 2.63], "Al": [2.87, 2.93, 2.94, 3.05, 3.05, 3.05, 3.05, 3.16, 3.16, 3.26, 3.26]}, "next_atom_beyond_those_A": 4.21, "Voronoi_volume_A3": 16.5, "from_the_nearest_Al_site_A": 0.04, "Bader_charge_e": 1.58}, "emptiest_Al_site_before_it_was_emptied": {"neighbours_A": {"Cu": [2.56, 2.56, 2.56, 2.56], "Al": [2.7, 2.85, 2.85, 3.07, 3.07, 3.07, 3.07, 3.19, 3.19, 3.19, 3.19]}, "next_atom_beyond_those_A": 4.24, "Voronoi_volume_A3": 15.6}, "nearest_atom_to_that_site_now_A": 2.59, "Mg_to_that_A": 5.83, "over_the_lowest_form_eV": {"r²SCAN": 0.48}}, {"form": "D", "Mg": {"neighbours_A": {"Cu": [2.62, 2.62, 2.62, 2.62], "Al": [2.87, 2.94, 2.96, 3.04, 3.04, 3.05, 3.05, 3.15, 3.15, 3.26, 3.26]}, "next_atom_beyond_those_A": 4.19, "Voronoi_volume_A3": 16.5, "from_the_nearest_Al_site_A": 0.07, "Bader_charge_e": 1.58}, "emptiest_Al_site_before_it_was_emptied": {"neighbours_A": {"Cu": [2.56, 2.56, 2.56, 2.56], "Al": [2.7, 2.85, 2.85, 3.07, 3.07, 3.07, 3.07, 3.19, 3.19, 3.19, 3.19]}, "next_atom_beyond_those_A": 4.24, "Voronoi_volume_A3": 15.6}, "nearest_atom_to_that_site_now_A": 2.59, "Mg_to_that_A": 4.93, "over_the_lowest_form_eV": {"r²SCAN": 0.49}}], "main_hops": [{"hop": 1, "between_forms": ["B", "B"], "atoms_that_move_A": [["Mg", 2.51]], "Mg_at_the_top": {"neighbours_A": {"Cu": [2.42, 2.42]}, "next_atom_beyond_those_A": 2.82, "Voronoi_volume_A3": 19.7, "Bader_charge_e": 1.56}, "top_over_its_two_ends_eV": {"r²SCAN": [0.41, 0.41]}, "top_over_the_lowest_form_eV": {"r²SCAN": 0.8}}, {"hop": 2, "between_forms": ["C", "D"], "atoms_that_move_A": [["Al", 2.59]], "Al_at_the_top": {"neighbours_A": {"Cu": [2.33, 2.33]}, "next_atom_beyond_those_A": 2.79, "Voronoi_volume_A3": 19.0, "Bader_charge_e": 1.22}, "top_over_its_two_ends_eV": {"r²SCAN": [0.55, 0.54]}, "top_over_the_lowest_form_eV": {"r²SCAN": 1.03}}], "lowest_route_in_any_direction": {"hops_in_a_repeat": 10, "repeat_A": 4.8, "highest_hop": 2, "migration_barrier_eV": {"r²SCAN": 1.03, "PBEsol": 0.98, "RPBE": 0.95}}}], "at_the_boundary": [{"defect": "Mg in place of Al, with one Al vacancy", "searched": {"PET-MAD": {"starts": 696, "forms": 271, "paths": 446}, "r²SCAN": {"forms": 32, "paths": 14, "further_tops_looked_at": 8}}, "forms": [{"form": "A", "Mg": {"height_A": 0.0, "neighbours_A": {"Cu": [2.69, 2.69, 2.91, 2.92], "Al": [2.9, 2.92, 2.94, 3.03, 3.04, 3.1, 3.1, 3.29]}, "next_atom_beyond_those_A": 3.57, "Voronoi_volume_A3": 18.9, "from_the_nearest_Al_site_A": 0.3, "Bader_charge_e": 1.57}, "emptiest_Al_site_before_it_was_emptied": {"height_A": 0.0, "neighbours_A": {"Cu": [2.38, 2.38, 2.38, 2.38]}, "next_atom_beyond_those_A": 2.66, "Voronoi_volume_A3": 13.7}, "nearest_atom_to_that_site_now_A": 2.23, "Mg_to_that_A": 2.38, "over_the_lowest_form_eV": {"r²SCAN": 0.0}}, {"form": "B", "Mg": {"height_A": 0.0, "neighbours_A": {"Cu": [2.69, 2.69, 2.92, 2.92], "Al": [2.9, 2.93, 2.95, 3.03, 3.04, 3.09, 3.1, 3.3]}, "next_atom_beyond_those_A": 3.57, "Voronoi_volume_A3": 18.9, "from_the_nearest_Al_site_A": 0.32, "Bader_charge_e": 1.56}, "emptiest_Al_site_before_it_was_emptied": {"height_A": 0.0, "neighbours_A": {"Cu": [2.38, 2.38, 2.38, 2.38]}, "next_atom_beyond_those_A": 2.66, "Voronoi_volume_A3": 13.7}, "nearest_atom_to_that_site_now_A": 2.26, "Mg_to_that_A": 2.36, "over_the_lowest_form_eV": {"r²SCAN": 0.01}}, {"form": "C", "Mg": {"height_A": 1.46, "neighbours_A": {"Cu": [2.67, 2.67, 2.75, 2.78], "Al": [2.9, 2.9, 2.98, 3.0, 3.02, 3.03, 3.1, 3.16, 3.41, 3.46]}, "next_atom_beyond_those_A": 3.94, "Voronoi_volume_A3": 19.1, "from_the_nearest_Al_site_A": 0.22, "Bader_charge_e": 1.58}, "emptiest_Al_site_before_it_was_emptied": {"height_A": 0.0, "neighbours_A": {"Al": [2.66, 2.66, 2.85, 2.85, 2.99, 3.07, 3.07], "Cu": [2.83, 2.83, 2.83, 2.83]}, "next_atom_beyond_those_A": 3.35, "Voronoi_volume_A3": 17.2}, "nearest_atom_to_that_site_now_A": 2.24, "Mg_to_that_A": 2.64, "over_the_lowest_form_eV": {"r²SCAN": 0.03}}, {"form": "D", "Mg": {"height_A": 0.0, "neighbours_A": {"Cu": [2.68, 2.68, 2.69, 2.69, 2.72, 2.72], "Al": [2.93, 2.99, 3.0, 3.02, 3.02, 3.2, 3.45, 3.45, 3.46, 3.47]}, "next_atom_beyond_those_A": 4.26, "Voronoi_volume_A3": 16.8, "from_the_nearest_Al_site_A": 0.03, "Bader_charge_e": 1.58}, "emptiest_Al_site_before_it_was_emptied": {"height_A": 0.0, "neighbours_A": {"Cu": [2.38, 2.38, 2.38, 2.38]}, "next_atom_beyond_those_A": 2.66, "Voronoi_volume_A3": 13.7}, "nearest_atom_to_that_site_now_A": 2.23, "Mg_to_that_A": 3.02, "over_the_lowest_form_eV": {"r²SCAN": 0.38}}, {"form": "E", "Mg": {"height_A": 0.0, "neighbours_A": {"Al": [2.77, 2.77, 2.93, 2.93, 3.03, 3.05, 3.17, 3.17, 3.38, 3.38, 3.6, 3.6], "Cu": [2.88, 2.88, 2.92, 2.92]}, "next_atom_beyond_those_A": 4.32, "Voronoi_volume_A3": 18.7, "from_the_nearest_Al_site_A": 0.1, "Bader_charge_e": 1.54}, "emptiest_Al_site_before_it_was_emptied": {"height_A": 0.0, "neighbours_A": {"Cu": [2.54, 2.54], "Al": [2.64, 2.64, 2.88, 2.88, 2.88, 2.88, 2.95, 2.95, 3.07, 3.07, 3.07]}, "next_atom_beyond_those_A": 3.99, "Voronoi_volume_A3": 15.5}, "nearest_atom_to_that_site_now_A": 2.44, "Mg_to_that_A": 2.98, "over_the_lowest_form_eV": {"r²SCAN": 0.4}}, {"form": "F", "Mg": {"height_A": 0.0, "neighbours_A": {"Cu": [2.6, 2.61], "Al": [2.8, 2.8, 2.84, 2.93, 2.94, 2.96, 2.97, 2.97, 2.97, 3.16]}, "next_atom_beyond_those_A": 3.97, "Voronoi_volume_A3": 17.5, "from_the_nearest_Al_site_A": 0.05, "Bader_charge_e": 1.51}, "emptiest_Al_site_before_it_was_emptied": {"height_A": 0.0, "neighbours_A": {"Al": [2.66, 2.66, 2.85, 2.85, 2.99, 3.07, 3.07], "Cu": [2.83, 2.83, 2.83, 2.83]}, "next_atom_beyond_those_A": 3.35, "Voronoi_volume_A3": 17.2}, "nearest_atom_to_that_site_now_A": 2.25, "Mg_to_that_A": 3.06, "over_the_lowest_form_eV": {"r²SCAN": 0.55}}, {"form": "G", "Mg": {"height_A": 0.0, "neighbours_A": {"Cu": [2.48, 2.48, 2.48, 2.49]}, "next_atom_beyond_those_A": 2.77, "Voronoi_volume_A3": 15.5, "from_the_nearest_Al_site_A": 0.24, "Bader_charge_e": 1.56}, "emptiest_Al_site_before_it_was_emptied": {"height_A": 0.0, "neighbours_A": {"Cu": [2.38, 2.38, 2.38, 2.38]}, "next_atom_beyond_those_A": 2.66, "Voronoi_volume_A3": 13.7}, "nearest_atom_to_that_site_now_A": 2.19, "Mg_to_that_A": 4.8, "over_the_lowest_form_eV": {"r²SCAN": 0.68}}, {"form": "H", "Mg": {"height_A": 0.0, "neighbours_A": {"Cu": [2.46, 2.46, 2.46, 2.47], "Al": [2.73, 2.84, 2.93, 2.93, 3.01, 3.05, 3.05, 3.15]}, "next_atom_beyond_those_A": 4.07, "Voronoi_volume_A3": 15.6, "from_the_nearest_Al_site_A": 0.11, "Bader_charge_e": 1.54}, "emptiest_Al_site_before_it_was_emptied": {"height_A": 0.0, "neighbours_A": {"Cu": [2.63, 2.63, 2.67, 2.67, 2.67, 2.67], "Al": [2.99, 3.02, 3.02, 3.03, 3.03, 3.03, 3.03]}, "next_atom_beyond_those_A": 3.49, "Voronoi_volume_A3": 16.2}, "nearest_atom_to_that_site_now_A": 2.68, "Mg_to_that_A": 2.91, "over_the_lowest_form_eV": {"r²SCAN": 1.93}}], "main_hops": [{"hop": 1, "between_forms": ["one that isn't listed", "one that isn't listed"], "atoms_that_move_A": [["Al", 2.55]], "Al_at_the_top": {"height_A": 2.64, "neighbours_A": {"Cu": [2.33, 2.36]}, "next_atom_beyond_those_A": 2.78, "Voronoi_volume_A3": 18.8, "Bader_charge_e": 1.13}, "top_over_the_lowest_form_eV": {"r²SCAN": 1.26}}, {"hop": 2, "between_forms": ["one that isn't listed", "one that isn't listed"], "atoms_that_move_A": [["Al", 2.56]], "Al_at_the_top": {"height_A": 2.65, "neighbours_A": {"Cu": [2.33, 2.37]}, "next_atom_beyond_those_A": 2.77, "Voronoi_volume_A3": 18.8, "Bader_charge_e": 1.12}, "top_over_the_lowest_form_eV": {"r²SCAN": 1.28}}, {"hop": 3, "between_forms": ["one that isn't listed", "one that isn't listed"], "atoms_that_move_A": [["Mg", 2.97]], "Mg_at_the_top": {"height_A": 0.01, "neighbours_A": {"Al": [2.73, 2.73, 2.76, 2.82, 2.82], "Cu": [2.88]}, "next_atom_beyond_those_A": 3.46, "Voronoi_volume_A3": 22.5, "Bader_charge_e": 1.41}, "top_over_the_lowest_form_eV": {"r²SCAN": 1.31}}, {"hop": 4, "between_forms": ["E", "F"], "atoms_that_move_A": [["Mg", 2.96]], "Mg_at_the_top": {"height_A": 0.0, "neighbours_A": {"Al": [2.73, 2.73, 2.78, 2.82, 2.82], "Cu": [2.93]}, "next_atom_beyond_those_A": 3.44, "Voronoi_volume_A3": 22.6, "Bader_charge_e": 1.41}, "top_over_its_two_ends_eV": {"r²SCAN": [0.92, 0.77]}, "top_over_the_lowest_form_eV": {"r²SCAN": 1.33}}, {"hop": 5, "between_forms": ["D", "H"], "atoms_that_move_A": [["Mg", 2.91]], "Mg_at_the_top": {"height_A": 0.0, "neighbours_A": {"Cu": [2.42, 2.42, 2.72, 2.72, 2.96], "Al": [2.63, 2.64, 2.8]}, "next_atom_beyond_those_A": 3.1, "Voronoi_volume_A3": 17.7, "Bader_charge_e": 1.54}, "top_over_its_two_ends_eV": {"r²SCAN": [1.57, 0.01]}, "top_over_the_lowest_form_eV": {"r²SCAN": 1.95}}, {"hop": 6, "between_forms": ["one that isn't listed", "one that isn't listed"], "atoms_that_move_A": [["Al", 3.12]], "Al_at_the_top": {"height_A": 3.61, "neighbours_A": {"Cu": [2.37, 2.37, 2.9, 2.91], "Al": [2.52, 2.61, 2.61]}, "next_atom_beyond_those_A": 3.44, "Voronoi_volume_A3": 18.3}, "top_over_the_lowest_form_eV": {"r²SCAN": 2.06}}, {"hop": 7, "between_forms": ["H", "G"], "atoms_that_move_A": [["Al", 2.7]], "Al_at_the_top": {"height_A": 0.0, "neighbours_A": {"Cu": [2.35, 2.35, 2.65, 2.86, 2.86], "Al": [2.57, 2.57, 2.73]}, "next_atom_beyond_those_A": 3.28, "Voronoi_volume_A3": 17.3, "Bader_charge_e": 0.9}, "top_over_its_two_ends_eV": {"r²SCAN": [0.19, 1.45]}, "top_over_the_lowest_form_eV": {"r²SCAN": 2.12}}], "lowest_route_along_[001]": {"hops_in_a_repeat": 8, "repeat_A": {"[001]": 4.8, "[1-30]": 0.0}, "highest_hop": 4, "migration_barrier_eV": {"r²SCAN": 1.33, "PBEsol": 1.35, "RPBE": 1.21}}, "lowest_route_along_[1-30]": {"hops_in_a_repeat": 21, "repeat_A": {"[001]": 2.4, "[1-30]": 9.49}, "highest_hop": 7, "migration_barrier_eV": {"r²SCAN": 2.12, "PBEsol": 2.06, "RPBE": 1.8}}}], "result": {"in the perfect crystal": {"migration_barrier_eV": {"r²SCAN": 1.03, "PBEsol": 0.98, "RPBE": 0.95}}, "along [001]": {"migration_barrier_eV": {"r²SCAN": 1.33, "PBEsol": 1.35, "RPBE": 1.21}}, "along [1-30]": {"migration_barrier_eV": {"r²SCAN": 2.12, "PBEsol": 2.06, "RPBE": 1.8}}, "segregation_energy_eV_negative_if_bound": {"r²SCAN": -0.71, "PBEsol": -0.76, "RPBE": -0.68}, "easiest_top_over_the_lowest_state_in_the_perfect_crystal_eV": {"r²SCAN": 0.62, "PBEsol": 0.59, "RPBE": 0.53}, "easiest_direction_less_the_perfect_crystal_eV": {"r²SCAN": 0.3, "PBEsol": 0.37, "RPBE": 0.26}, "agreement": "The methods agree on the sign. In r²SCAN, PBEsol and RPBE the migration barrier is higher along the boundary. They span 0.11 eV, or 30% of the largest.", "with_the_segregation_energy_counted": {"about": "That difference plus the segregation energy is the change in the activation energy of the flux that this defect carries, while it's dilute and in equilibrium with the perfect crystal. A strongly bound one soon fills its sites, and then gains less. Another defect may carry more.", "easiest_direction_less_the_perfect_crystal_eV": {"r²SCAN": -0.41, "PBEsol": -0.39, "RPBE": -0.42}, "agreement": "The methods agree on the sign. In r²SCAN, PBEsol and RPBE that flux has a lower activation energy along the boundary. They span 0.03 eV, or 7% of the largest."}, "log10_rates": {"about": "The common logarithm of (kT/h) exp(−E/kT), per second, with that migration barrier as E. The prefactor is assumed, and entropies and correlation are left out, so it may be off by a few powers of ten. It's for a defect that is already there.", "at_100_C": {"easiest direction": {"r²SCAN": -5.1, "PBEsol": -5.3, "RPBE": -3.5, "spread": 1.8}, "perfect crystal": {"r²SCAN": -1.0, "PBEsol": -0.3, "RPBE": 0.1, "spread": 1.1}}, "at_400_C": {"easiest direction": {"r²SCAN": 3.2, "PBEsol": 3.0, "RPBE": 4.1, "spread": 1.1}, "perfect crystal": {"r²SCAN": 5.4, "PBEsol": 5.8, "RPBE": 6.0, "spread": 0.6}}}}, "structures": {"of": "Mg in place of Al, with one Al vacancy, at the boundary, relaxed in r²SCAN", "cell_A": [[9.5995, 0.0, 0.0], [-2.3999, 9.4891, 0.0], [0.0, 0.0, 26.7024]], "boundary_at_z_A": 13.35, "symbols": "Cu Cu Cu Cu Cu Cu Cu Cu Cu Cu Cu Cu Al Al Al Al Al Al Al Al Al Al Al Al Al Al Al Al Cu Cu Cu Cu Cu Cu Cu Cu Cu Cu Cu Cu Cu Cu Cu Cu Cu Cu Cu Cu Cu Cu Cu Cu Cu Cu Cu Cu Cu Cu Cu Cu Cu Cu Cu Cu Cu Cu Cu Cu Cu Cu Cu Cu Al Al Al Al Al Al Al Al Al Al Al Al Al Al Al Al Al Al Al Al Al Al Al Al Al Al Al Al Al Al Al Al Al Al Al Al Al Al Al Al Al Al Al Al Al Al Al Al Al Al Al Al Al Al Al Al Al Al Al Al Al Al Al Al Al Al Al Al Al Al Al Al Al Al Al Al Al Al Al Al Al Al Al Al Al Al Al Al Al Al Al Al Al Al Mg", "lowest_form_A": [[1.2, 1.06, 0.0], [3.6, 1.06, 0.0], [5.97, 4.74, 1.99], [3.63, 4.74, 1.99], [3.63, 4.74, 24.72], [5.97, 4.74, 24.72], [6.0, 1.06, 0.0], [8.4, 1.06, 0.0], [10.77, 4.74, 1.99], [8.43, 4.74, 1.99], [8.43, 4.74, 24.72], [10.77, 4.74, 24.72], [4.8, 6.38, 0.0], [4.8, 3.39, 0.0], [2.4, 5.23, 0.0], [2.4, 8.3, 0.0], [4.8, 8.8, 1.51], [2.4, 2.55, 1.64], [2.4, 2.55, 25.06], [4.8, 8.8, 25.19], [9.6, 6.38, 0.0], [9.6, 3.39, 0.0], [7.2, 5.23, 0.0], [7.2, 8.3, 0.0], [9.6, 8.8, 1.51], [7.2, 2.55, 1.64], [7.2, 2.55, 25.06], [9.6, 8.8, 25.19], [5.99, 8.56, 3.8], [3.6, 8.56, 3.8], [1.2, 2.83, 5.75], [3.6, 2.83, 5.75], [3.59, 6.65, 7.64], [5.99, 6.65, 7.64], [3.6, 0.92, 9.57], [1.2, 0.91, 9.56], [3.58, 4.76, 11.4], [1.21, 4.72, 11.41], [5.99, 8.46, 13.35], [3.6, 8.41, 13.35], [1.21, 4.72, 15.29], [3.58, 4.76, 15.3], [1.2, 0.91, 17.14], [3.59, 0.92, 17.14], [5.98, 6.65, 19.06], [3.59, 6.66, 19.07], [3.6, 2.83, 20.95], [1.2, 2.83, 20.96], [3.61, 8.56, 22.9], [6.0, 8.56, 22.9], [10.79, 8.56, 3.8], [8.4, 8.56, 3.8], [6.0, 2.83, 5.75], [8.4, 2.83, 5.75], [8.39, 6.65, 7.64], [10.79, 6.65, 7.63], [8.38, 0.92, 9.57], [5.99, 0.94, 9.59], [8.35, 4.71, 11.39], [5.98, 4.72, 11.46], [10.81, 8.32, 13.35], [8.38, 8.36, 13.35], [5.98, 4.72, 15.24], [8.35, 4.72, 15.31], [5.99, 0.94, 17.12], [8.38, 0.93, 17.13], [10.79, 6.65, 19.08], [8.39, 6.65, 19.07], [8.4, 2.83, 20.96], [6.0, 2.83, 20.96], [8.4, 8.56, 22.91], [10.8, 8.56, 22.91], [4.8, 0.73, 2.25], [2.4, 6.95, 2.28], [4.8, 3.12, 3.53], [4.8, 6.3, 3.63], [2.4, 1.31, 4.09], [2.4, 4.5, 4.22], [2.4, 6.94, 5.39], [4.8, 0.59, 5.48], [4.79, 5.08, 6.03], [4.79, 8.29, 6.07], [2.4, 1.19, 7.31], [2.39, 4.4, 7.38], [2.4, 8.89, 7.9], [4.79, 2.56, 8.0], [4.79, 5.0, 9.18], [4.78, 8.18, 9.3], [2.41, 3.18, 9.8], [2.38, 6.34, 9.86], [4.79, 2.55, 11.15], [2.42, 8.73, 11.1], [4.8, 6.9, 11.75], [2.41, 0.54, 11.81], [2.41, 6.06, 13.35], [4.76, 1.06, 13.35], [2.41, 0.54, 14.9], [4.8, 6.91, 14.96], [2.42, 8.73, 15.61], [4.79, 2.55, 15.56], [2.38, 6.34, 16.85], [2.4, 3.18, 16.91], [4.79, 8.18, 17.4], [4.79, 4.99, 17.52], [4.8, 2.56, 18.71], [2.39, 8.89, 18.8], [2.39, 4.4, 19.32], [2.4, 1.19, 19.39], [4.8, 8.29, 20.64], [4.79, 5.08, 20.68], [4.8, 0.59, 21.22], [2.39, 6.94, 21.31], [2.4, 4.5, 22.48], [2.4, 1.31, 22.62], [4.8, 6.3, 23.07], [4.8, 3.12, 23.17], [2.4, 6.95, 24.43], [4.8, 0.73, 24.45], [9.6, 0.73, 2.25], [7.2, 6.95, 2.28], [9.6, 3.12, 3.52], [9.6, 6.3, 3.62], [7.2, 1.31, 4.08], [7.2, 4.5, 4.22], [7.19, 6.94, 5.4], [9.6, 0.59, 5.48], [9.6, 5.08, 6.02], [9.59, 8.28, 6.06], [7.19, 1.2, 7.32], [7.19, 4.4, 7.37], [7.19, 8.89, 7.9], [9.6, 2.55, 7.98], [9.58, 4.99, 9.16], [9.6, 8.16, 9.3], [7.17, 3.19, 9.77], [7.18, 6.33, 9.87], [9.6, 2.52, 11.05], [7.17, 8.73, 11.1], [9.58, 6.88, 11.72], [7.19, 0.73, 11.86], [6.78, 3.22, 13.35], [7.16, 6.07, 13.35], [9.52, 3.98, 13.35], [9.68, 1.15, 13.36], [7.19, 0.73, 14.84], [9.58, 6.88, 14.98], [7.16, 8.74, 15.6], [9.6, 2.52, 15.65], [7.18, 6.33, 16.84], [7.17, 3.2, 16.94], [9.6, 8.16, 17.41], [9.58, 4.99, 17.54], [9.6, 2.55, 18.72], [7.19, 8.89, 18.8], [7.19, 4.4, 19.33], [7.19, 1.2, 19.39], [9.6, 8.28, 20.64], [9.59, 5.08, 20.69], [9.6, 0.59, 21.23], [7.19, 6.93, 21.31], [7.2, 4.5, 22.48], [7.2, 1.31, 22.62], [9.6, 6.3, 23.08], [9.6, 3.12, 23.18], [7.2, 6.95, 24.43], [9.6, 0.73, 24.45], [2.7, 3.14, 13.35]], "top_of_the_easiest_route_A": [[1.2, 1.06, 0.0], [3.6, 1.06, 0.0], [5.97, 4.74, 1.99], [3.63, 4.74, 1.99], [3.63, 4.74, 24.72], [5.97, 4.74, 24.72], [6.0, 1.06, 0.0], [8.4, 1.06, 0.0], [10.77, 4.74, 1.99], [8.43, 4.74, 1.99], [8.43, 4.74, 24.72], [10.77, 4.74, 24.72], [4.8, 6.38, 0.0], [4.8, 3.39, 0.0], [2.4, 5.23, 0.0], [2.4, 8.3, 0.0], [4.8, 8.8, 1.51], [2.4, 2.55, 1.64], [2.4, 2.55, 25.06], [4.8, 8.8, 25.19], [9.6, 6.38, 0.0], [9.6, 3.39, 0.0], [7.2, 5.23, 0.0], [7.2, 8.3, 0.0], [9.6, 8.8, 1.51], [7.2, 2.55, 1.64], [7.2, 2.55, 25.06], [9.6, 8.8, 25.19], [5.99, 8.56, 3.79], [3.6, 8.56, 3.79], [1.19, 2.83, 5.72], [3.59, 2.84, 5.73], [3.58, 6.66, 7.61], [5.98, 6.65, 7.61], [3.58, 0.93, 9.55], [1.16, 0.9, 9.49], [3.56, 4.76, 11.31], [1.21, 4.76, 11.32], [5.94, 8.46, 13.35], [3.54, 8.45, 13.35], [1.21, 4.76, 15.39], [3.56, 4.76, 15.39], [1.16, 0.9, 17.21], [3.57, 0.93, 17.15], [5.98, 6.65, 19.09], [3.58, 6.66, 19.1], [3.59, 2.83, 20.97], [1.19, 2.83, 20.98], [3.6, 8.56, 22.91], [5.99, 8.56, 22.92], [10.79, 8.56, 3.79], [8.4, 8.56, 3.78], [5.99, 2.83, 5.74], [8.39, 2.83, 5.73], [8.38, 6.65, 7.62], [10.79, 6.66, 7.6], [8.36, 0.93, 9.55], [5.98, 0.94, 9.59], [8.4, 4.69, 11.47], [6.04, 4.76, 11.38], [10.77, 8.4, 13.35], [8.33, 8.28, 13.35], [6.03, 4.76, 15.33], [8.39, 4.69, 15.23], [5.98, 0.94, 17.12], [8.36, 0.93, 17.16], [10.78, 6.66, 19.1], [8.38, 6.65, 19.09], [8.39, 2.83, 20.97], [5.99, 2.83, 20.96], [8.4, 8.56, 22.92], [10.79, 8.56, 22.92], [4.8, 0.73, 2.24], [2.4, 6.95, 2.27], [4.8, 3.11, 3.52], [4.8, 6.3, 3.61], [2.4, 1.31, 4.08], [2.4, 4.5, 4.21], [2.39, 6.94, 5.38], [4.79, 0.6, 5.47], [4.79, 5.08, 6.0], [4.79, 8.29, 6.05], [2.39, 1.2, 7.28], [2.38, 4.41, 7.34], [2.39, 8.89, 7.9], [4.78, 2.56, 7.97], [4.8, 5.0, 9.14], [4.77, 8.18, 9.27], [2.38, 3.18, 9.72], [2.39, 6.42, 9.83], [4.84, 2.62, 10.99], [2.43, 8.8, 11.15], [4.75, 6.94, 11.73], [2.26, 0.2, 11.57], [2.36, 5.99, 13.35], [4.72, 4.35, 13.35], [2.26, 0.2, 15.13], [4.75, 6.94, 14.98], [2.42, 8.8, 15.56], [4.83, 2.62, 15.72], [2.39, 6.42, 16.87], [2.37, 3.18, 16.98], [4.77, 8.18, 17.44], [4.79, 5.0, 17.57], [4.78, 2.55, 18.74], [2.38, 8.89, 18.8], [2.38, 4.41, 19.36], [2.39, 1.19, 19.43], [4.79, 8.29, 20.65], [4.78, 5.08, 20.71], [4.79, 0.59, 21.23], [2.39, 6.94, 21.33], [2.4, 4.5, 22.49], [2.4, 1.3, 22.63], [4.8, 6.3, 23.09], [4.8, 3.12, 23.18], [2.4, 6.95, 24.43], [4.8, 0.73, 24.46], [9.6, 0.73, 2.24], [7.2, 6.95, 2.27], [9.59, 3.11, 3.51], [9.6, 6.31, 3.62], [7.2, 1.31, 4.08], [7.2, 4.5, 4.22], [7.19, 6.94, 5.38], [9.6, 0.6, 5.45], [9.59, 5.08, 6.0], [9.59, 8.28, 6.04], [7.18, 1.2, 7.3], [7.19, 4.4, 7.36], [7.17, 8.88, 7.86], [9.59, 2.56, 7.95], [9.59, 4.99, 9.14], [9.58, 8.16, 9.23], [7.23, 3.2, 9.75], [7.2, 6.33, 9.84], [9.61, 2.49, 11.05], [7.02, 8.71, 11.07], [9.6, 6.88, 11.69], [7.15, 0.76, 11.9], [7.2, 3.2, 13.35], [7.15, 6.07, 13.35], [9.9, 3.88, 13.35], [9.74, 1.1, 13.35], [7.15, 0.76, 14.81], [9.59, 6.88, 15.01], [7.02, 8.71, 15.64], [9.61, 2.49, 15.65], [7.2, 6.33, 16.87], [7.23, 3.2, 16.96], [9.58, 8.16, 17.47], [9.59, 4.99, 17.56], [9.58, 2.56, 18.75], [7.16, 8.88, 18.85], [7.19, 4.41, 19.35], [7.18, 1.2, 19.41], [9.59, 8.28, 20.66], [9.58, 5.08, 20.7], [9.6, 0.6, 21.25], [7.18, 6.93, 21.33], [7.2, 4.5, 22.49], [7.19, 1.31, 22.62], [9.6, 6.3, 23.09], [9.59, 3.12, 23.19], [7.2, 6.95, 24.43], [9.6, 0.73, 24.46], [3.51, 1.84, 13.35]]}, "run_times": ["search for forms and paths on the learned potential PET-MAD (167 atoms): 4,616 s on 16 vCPUs (AMD EPYC).", "r²SCAN relaxations of forms, paths and saddles in the DFT code, 11 runs (167 atoms): 18 to 134 s each on one H100.", "force constants on the learned potential PET-MAD, from which DFT's optimiser starts, 9 runs (167 atoms): 105 to 545 s each on 8 vCPUs (AMD EPYC, Intel Xeon).", "search for forms and paths on the learned potential PET-MAD, 10 runs (95 to 167 atoms): 2 to 434 s each on 8 vCPUs (AMD EPYC, Intel Xeon).", "r²SCAN single point, with a search for lower electronic states, in the DFT code, 16 runs (167 to 168 atoms): 29 to 35 s each on one H100.", "PBEsol stresses of the perfect crystal, for its lattice, in the DFT code (6 atoms): 51 s on 16 vCPUs (AMD EPYC).", "PBEsol single point, with a search for lower electronic states, in the DFT code, 6 runs (167 to 168 atoms): 17 to 25 s each on one H100.", "RPBE stresses of the perfect crystal, for its lattice, in the DFT code (6 atoms): 49 s on 16 vCPUs (AMD EPYC).", "RPBE single point, with a search for lower electronic states, in the DFT code, 6 runs (167 to 168 atoms): 19 to 23 s each on one H100.", "r²SCAN relaxations of forms, paths and saddles in the DFT code, 8 runs (95 atoms): 72 to 465 s each on 8 vCPUs (AMD EPYC 9755).", "r²SCAN single point, with a search for lower electronic states, in the DFT code, 7 runs (95 to 96 atoms): 247 to 513 s each on 8 vCPUs (AMD EPYC, AMD EPYC 9755).", "PBEsol single point, with a search for lower electronic states, in the DFT code, 3 runs (95 to 96 atoms): 120 to 158 s each on 8 vCPUs (AMD EPYC, AMD EPYC 9755).", "RPBE single point, with a search for lower electronic states, in the DFT code, 3 runs (95 to 96 atoms): 129 to 176 s each on 8 vCPUs (AMD EPYC, AMD EPYC 9755)."]}